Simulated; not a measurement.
{"material": "P6₃/mmc Zr₂InN(0001) on Pnna BiTaO₄(010)", "family": "metals on semiconductors and insulators", "design": {"substrate": "BiTaO4", "film": "Zr2InN", "fit": 1}, "method": "One abrupt interface between two stoichiometric slabs in vacuum, at 0 K, with the film strained to the substrate. Indices are on the axes of each space group's standard setting. Each crystal was relaxed beforehand in r²SCAN+rVV10 in VASP. The learned potential PET-MAD ranked its faces and endings, and with D3 chose the arrangement, and but for magnetic metals and some other magnets set the film's thinning and inner displacements and each slab's far face, which DFT holds as they are. r²SCAN+rVV10 in our DFT code (PAW, 480 eV, dipole correction) relaxed up to 6 Å on each side of the interface, and the same atoms of each slab alone, for up to three pairs of endings. The values are those of the pair with the highest work of separation less the cost of its two cuts, which is the potential's less what the bare slabs gain in DFT. Band edges are those of the unstrained bulk crystals in HSE06, plus any spin–orbit shift from r²SCAN in VASP, lined up by the atoms' potentials in each slab's middle, and followed to the interface along any field there.", "check_against_measurements": {"summary": "The barriers were compared with published measurements on 249 pairs, whatever face was measured and with a pair's two barriers related by its measured gap, and were 0.45 eV off for electrons and 0.53 for holes (root mean square), with the largest misses on wide gaps. Their differences between two substrates under one metal beat predicting none, though for electrons only narrowly without the gaps of over 5 eV, but those between two metals on one substrate didn't: they were 0.44 eV off against 0.38, though 70% of those measured at 0.2 eV or more had the right sign. The works were compared with those of 62 pairs, mostly from liquid drops on ceramics or glass and then raised by 28% (the median by which the solid metals' calculated surface energies exceed their liquids' measured surface tensions), and were 0.76 J/m² too high on average, most of all on nitrides, SiC and diamond, and their differences were worse than predicting none (1.04 against 0.54 J/m²). The dipole is unchecked. Where two metals' barriers were calculated to differ by 0.65 eV or more, the measured difference was typically a third of that, so a ranking of metals is the calculation's, and may not hold in real contacts. The 25 electron barriers that were calculated at 0.6 eV or less, with 1.5 eV or more for holes, were 0.5 eV too low on average. About a fifth of the library was added after this comparison: most of its magnets, ordered alloys and semimetals, every crystal of over 24 atoms, and those with Pr, Nd or a noble gas. Eleven electron barriers with those metals, seven of them Cr's, were then 0.77 eV off, or 0.43 without Cr on BN, which was 2.2 eV too low. Three more were stopped unfinished.", "properties": {"electron barrier": {"bar": "missed, with an error in a change of substrate of 0.63 eV, against a bar of 0.40 and 1.31 for predicting no change", "least_change_taken_as_resolved": "0.65 eV"}, "hole barrier": {"bar": "missed, with an error in a change of substrate of 0.80 eV, against a bar of 0.40 and 1.71 for predicting no change", "least_change_taken_as_resolved": "0.8 eV"}}, "failed": {"a barrier's change between two metals on one substrate": "an error of 0.44 eV, against a bar of 0.40 and 0.38 for predicting no change", "work of separation": "an error in a change of 1.04 J/m², against a bar of 0.45 and 0.54 for predicting no change"}}, "known_limit": "Against measurements of liquid metals on crystals with a gap, this method's works of separation did worse than predicting no change. They are those of ideal, clean faces, and can be many times the measured ones, above all on diamond, SiC and nitrides.", "warnings": ["Nothing tests how far the two crystals would react in time, or whether this interface could be grown. Other faces, endings or oxygen contents can give very different values."], "caution": "Some of these results are doubtful; see the notes after them.", "substrate": {"formula": "BiTaO4", "space_group": "Pnna", "lattice_lengths_A": [5.634, 11.756, 4.963], "face": "(010)", "cells_in_the_ending": 1, "outer_planes_before_relaxing": "Bi, O₂ at 1.1 Å, O₂ at 2.3 Å, Ta₂ at 2.9 Å (the cut goes through a plane of Bi₂, and leaves it partly filled, with Bi)", "on_the_relaxed_bare_face": "each element's outermost atom lies at a depth of 0.0 Å for Bi, 0.4 Å for O and 2.2 Å for Ta", "hse06_gap_eV": 4.21, "r2scan_rvv10_gap_without_spin_orbit_coupling_eV": 3.47, "spin_orbit_coupling_included": true, "bare_ionisation_energy_eV": 5.96, "bare_electron_affinity_eV": 1.75}, "film": {"formula": "Zr2InN", "space_group": "P6_3/mmc", "lattice_lengths_A": [3.285, 3.285, 14.876], "face": "(0001)", "cells_in_the_ending": 1, "outer_planes_before_relaxing": "Zr, N at 1.3 Å, Zr at 2.5 Å", "on_the_relaxed_bare_face": "each element's outermost atom lies at a depth of 0.0 Å for Zr, 1.3 Å for N and 4.9 Å for In", "note": "The lattice lengths are the unstrained crystal's, and the bare levels the strained film's.", "bare_work_function_eV": 4.57}, "fit": "6 cells of Zr₂InN(0001) on 2 of BiTaO₄(010), with [1-100] along [100], in 55.9 Å² and 144 atoms; the film is strained by +0.7% and −1.0% in the plane and +0.1% along its normal", "values": {"electron_barrier_eV": 1.07, "hole_barrier_eV": 3.14, "work_of_separation_J_per_m2": 2.91, "shortest_distance_across_A": 2.01, "interface_dipole_eV": 1.75}, "standard_errors": {}, "definitions": {"electron_barrier_eV": "The substrate's conduction edge less the Fermi level.", "hole_barrier_eV": "The Fermi level less the substrate's valence edge.", "work_of_separation_J_per_m2": "The energy to part the interface into two relaxed slabs, with the film still strained.", "shortest_distance_across_A": "The shortest distance between an atom of the substrate and one of the film.", "interface_dipole_eV": "How far joining raises the film's levels against the substrate's, from where a common vacuum level puts them."}, "search": ["the learned potential PET-MAD, with D3's dispersion, relaxed 32 placings of 2 pairs of endings, and has a work of separation of 2.90 J/m² for this one", "BiTaO₄ ends, before relaxing and in one cell of its face, in Bi, O₂ at 1.1 Å, O₂ at 2.3 Å, Ta₂ at 2.9 Å (the cut goes through a plane of Bi₂, and leaves it partly filled, with Bi)", "Zr₂InN ends, before relaxing and in one cell of its face, in Zr, N at 1.3 Å, Zr at 2.5 Å"], "other_endings": [], "bonding": "shortest distance across 2.01 Å (Zr–O, the film's atom first); contacts within 1.17 times their covalent radii and 0.7 Å of both atoms' shortest: Zr–O 14.3 per nm² at 2.01–2.22 Å, Zr–Bi 1.8 per nm² at 2.73 Å", "structure": {"cell_A": [[0.0, 5.634, 0.0], [-9.926, 0.0, 0.0], [0.0, 0.0, 50.4]], "symbols": "Bi O O O O Ta Ta O O O O Bi Bi O O O O Ta Ta O O O O Bi Bi O O O O Ta Ta O O O O Bi Bi O O O O Ta Ta O O O O Bi Bi O O O O Ta Ta O O O O Bi Bi O O O O Ta Ta O O O O Bi Bi O O O O Ta Ta O O O O Bi Bi O O O O Ta Ta O O O O Bi In Zr N Zr In Zr N Zr In Zr N Zr In Zr N Zr In Zr N Zr In Zr N Zr In Zr N Zr In Zr N Zr In Zr N Zr In Zr N Zr In Zr N Zr In Zr N Zr", "substrate_atoms": 96, "positions_from_the_learned_potential_A": [[-1.39, 4.12, 6.72], [-4.66, 5.0, 7.44], [-0.61, 2.3, 7.3], [-2.52, 0.7, 8.55], [-2.39, 3.68, 8.52], [-1.25, 1.94, 9.1], [-3.83, 4.87, 9.18], [-4.99, 0.69, 9.86], [-9.87, 3.45, 9.81], [-2.94, 5.13, 10.97], [-2.09, 2.34, 10.87], [-1.36, 4.23, 12.06], [-3.6, 1.41, 12.06], [-2.04, 0.49, 13.21], [-2.92, 3.31, 13.21], [-0.04, 4.84, 14.36], [-4.93, 2.02, 14.36], [-3.72, 3.58, 15.0], [-1.24, 0.76, 15.0], [-2.45, 4.84, 15.65], [-2.52, 2.02, 15.65], [-0.44, 0.49, 16.8], [-4.52, 3.31, 16.8], [-1.12, 4.23, 17.94], [-3.84, 1.41, 17.94], [-4.52, 5.14, 19.09], [-0.44, 2.33, 19.09], [-2.52, 0.79, 20.24], [-2.45, 3.61, 20.24], [-1.24, 2.05, 20.88], [-3.72, 4.87, 20.88], [-4.93, 0.79, 21.53], [-0.04, 3.61, 21.53], [-2.92, 5.14, 22.68], [-2.04, 2.33, 22.68], [-1.36, 4.23, 23.82], [-3.6, 1.41, 23.82], [-1.95, 0.56, 24.94], [-2.85, 3.33, 25.04], [-9.82, 4.89, 26.22], [-4.9, 2.21, 26.23], [-3.6, 3.6, 26.95], [-1.25, 0.75, 26.67], [-2.25, 4.87, 27.43], [-2.45, 2.02, 27.39], [-1.76, 2.03, 30.28], [-4.36, 3.75, 28.84], [-4.7, 0.49, 29.04], [-6.35, 4.12, 6.72], [-9.62, 5.0, 7.44], [-5.57, 2.3, 7.3], [-7.48, 0.7, 8.55], [-7.35, 3.68, 8.52], [-6.22, 1.94, 9.1], [-8.79, 4.87, 9.18], [-0.02, 0.69, 9.86], [-4.91, 3.45, 9.81], [-7.91, 5.13, 10.97], [-7.05, 2.34, 10.87], [-6.32, 4.23, 12.06], [-8.57, 1.41, 12.06], [-7.01, 0.49, 13.21], [-7.88, 3.31, 13.21], [-5.0, 4.84, 14.36], [-9.89, 2.02, 14.36], [-8.69, 3.58, 15.0], [-6.2, 0.76, 15.0], [-7.41, 4.84, 15.65], [-7.48, 2.02, 15.65], [-5.4, 0.49, 16.8], [-9.49, 3.31, 16.8], [-6.08, 4.23, 17.94], [-8.8, 1.41, 17.94], [-9.49, 5.14, 19.09], [-5.4, 2.33, 19.09], [-7.48, 0.79, 20.24], [-7.41, 3.61, 20.24], [-6.2, 2.05, 20.88], [-8.69, 4.87, 20.88], [-9.89, 0.79, 21.53], [-5.0, 3.61, 21.53], [-7.88, 5.14, 22.68], [-7.01, 2.33, 22.68], [-6.32, 4.23, 23.82], [-8.57, 1.41, 23.82], [-6.84, 0.59, 24.81], [-7.89, 3.32, 24.97], [-4.72, 5.0, 26.14], [-9.85, 2.1, 26.3], [-8.56, 3.55, 26.87], [-6.13, 0.78, 26.56], [-7.18, 4.83, 27.16], [-7.41, 1.96, 27.32], [-6.74, 2.81, 30.09], [-9.03, 3.69, 28.88], [-8.98, 0.38, 28.97], [-6.75, 4.81, 43.68], [-8.4, 3.89, 41.19], [-6.75, 2.96, 39.96], [-6.75, 4.83, 38.69], [-8.4, 3.9, 36.22], [-6.74, 4.81, 33.72], [-6.74, 2.92, 32.63], [-8.33, 3.82, 30.94], [-0.13, 4.81, 43.68], [-1.79, 3.89, 41.19], [-0.13, 2.96, 39.96], [-0.13, 4.83, 38.69], [-1.78, 3.9, 36.22], [-0.11, 4.8, 33.78], [-0.13, 3.01, 32.47], [-1.75, 3.81, 31.22], [-8.41, 2.0, 43.68], [-0.13, 1.08, 41.19], [-8.4, 0.14, 39.96], [-8.4, 2.02, 38.69], [-0.13, 1.09, 36.22], [-8.4, 2.02, 33.76], [-8.4, 0.09, 32.56], [-0.25, 1.1, 31.43], [-3.44, 4.81, 43.68], [-5.1, 3.89, 41.19], [-3.44, 2.96, 39.96], [-3.44, 4.83, 38.69], [-5.09, 3.9, 36.22], [-3.46, 4.79, 33.75], [-3.42, 2.99, 32.45], [-5.15, 3.8, 30.91], [-1.79, 2.0, 43.68], [-3.44, 1.08, 41.19], [-1.78, 0.14, 39.96], [-1.78, 2.02, 38.69], [-3.44, 1.09, 36.22], [-1.78, 2.01, 33.84], [-1.79, 0.09, 32.57], [-3.34, 1.1, 31.37], [-5.1, 2.0, 43.68], [-6.75, 1.08, 41.19], [-5.09, 0.14, 39.96], [-5.09, 2.02, 38.69], [-6.75, 1.09, 36.22], [-5.09, 2.01, 33.75], [-5.1, 0.1, 32.54], [-6.78, 1.05, 31.21]], "relaxed_positions_A": [[-1.39, 4.12, 6.72], [-4.66, 5.0, 7.44], [-0.61, 2.3, 7.3], [-2.52, 0.7, 8.55], [-2.39, 3.68, 8.52], [-1.25, 1.94, 9.1], [-3.83, 4.87, 9.18], [-4.99, 0.69, 9.86], [-9.87, 3.45, 9.81], [-2.94, 5.13, 10.97], [-2.09, 2.34, 10.87], [-1.36, 4.23, 12.06], [-3.6, 1.41, 12.06], [-2.04, 0.49, 13.21], [-2.92, 3.31, 13.21], [-0.04, 4.84, 14.36], [-4.93, 2.02, 14.36], [-3.72, 3.58, 15.0], [-1.24, 0.76, 15.0], [-2.45, 4.84, 15.65], [-2.52, 2.02, 15.65], [-0.44, 0.49, 16.8], [-4.52, 3.31, 16.8], [-1.12, 4.23, 17.94], [-3.84, 1.41, 17.94], [-4.52, 5.14, 19.09], [-0.44, 2.33, 19.09], [-2.52, 0.79, 20.24], [-2.45, 3.61, 20.24], [-1.24, 2.05, 20.88], [-3.72, 4.87, 20.88], [-4.93, 0.79, 21.53], [-0.04, 3.61, 21.53], [-2.92, 5.14, 22.68], [-2.04, 2.33, 22.68], [-1.36, 4.23, 23.82], [-3.6, 1.41, 23.82], [-1.95, 0.54, 24.92], [-2.86, 3.31, 25.01], [-9.86, 4.84, 26.17], [-4.86, 2.14, 26.18], [-3.62, 3.56, 26.97], [-1.24, 0.71, 26.67], [-2.28, 4.85, 27.43], [-2.43, 1.99, 27.36], [-1.73, 2.08, 30.26], [-4.36, 3.63, 28.8], [-4.65, 0.61, 29.03], [-6.35, 4.12, 6.72], [-9.62, 5.0, 7.44], [-5.57, 2.3, 7.3], [-7.48, 0.7, 8.55], [-7.35, 3.68, 8.52], [-6.22, 1.94, 9.1], [-8.79, 4.87, 9.18], [-0.02, 0.69, 9.86], [-4.91, 3.45, 9.81], [-7.91, 5.13, 10.97], [-7.05, 2.34, 10.87], [-6.32, 4.23, 12.06], [-8.57, 1.41, 12.06], [-7.01, 0.49, 13.21], [-7.88, 3.31, 13.21], [-5.0, 4.84, 14.36], [-9.89, 2.02, 14.36], [-8.69, 3.58, 15.0], [-6.2, 0.76, 15.0], [-7.41, 4.84, 15.65], [-7.48, 2.02, 15.65], [-5.4, 0.49, 16.8], [-9.49, 3.31, 16.8], [-6.08, 4.23, 17.94], [-8.8, 1.41, 17.94], [-9.49, 5.14, 19.09], [-5.4, 2.33, 19.09], [-7.48, 0.79, 20.24], [-7.41, 3.61, 20.24], [-6.2, 2.05, 20.88], [-8.69, 4.87, 20.88], [-9.89, 0.79, 21.53], [-5.0, 3.61, 21.53], [-7.88, 5.14, 22.68], [-7.01, 2.33, 22.68], [-6.32, 4.23, 23.82], [-8.57, 1.41, 23.82], [-6.86, 0.57, 24.8], [-7.88, 3.31, 24.96], [-4.78, 4.94, 26.13], [-9.83, 2.05, 26.28], [-8.58, 3.53, 26.89], [-6.13, 0.75, 26.56], [-7.24, 4.85, 27.17], [-7.37, 1.97, 27.3], [-6.76, 2.88, 30.06], [-9.04, 3.67, 28.84], [-9.0, 0.42, 28.95], [-6.76, 4.82, 43.67], [-8.41, 3.9, 41.17], [-6.76, 2.96, 39.95], [-6.75, 4.84, 38.67], [-8.41, 3.91, 36.2], [-6.75, 4.82, 33.66], [-6.77, 2.94, 32.62], [-8.36, 3.83, 30.94], [-0.14, 4.82, 43.67], [-1.79, 3.9, 41.17], [-0.14, 2.96, 39.95], [-0.14, 4.84, 38.67], [-1.79, 3.91, 36.2], [-0.11, 4.83, 33.75], [-0.14, 3.05, 32.48], [-1.76, 3.85, 31.2], [-8.41, 2.0, 43.67], [-0.14, 1.08, 41.17], [-8.41, 0.14, 39.95], [-8.41, 2.02, 38.67], [-0.14, 1.09, 36.2], [-8.42, 2.02, 33.73], [-8.4, 0.08, 32.49], [-0.24, 1.12, 31.44], [-3.45, 4.82, 43.67], [-5.1, 3.9, 41.17], [-3.45, 2.96, 39.95], [-3.45, 4.84, 38.67], [-5.1, 3.91, 36.2], [-3.48, 4.84, 33.7], [-3.44, 3.02, 32.43], [-5.13, 3.8, 30.83], [-1.8, 2.0, 43.67], [-3.45, 1.08, 41.17], [-1.79, 0.14, 39.95], [-1.79, 2.02, 38.67], [-3.45, 1.09, 36.2], [-1.8, 2.03, 33.81], [-1.79, 0.1, 32.56], [-3.33, 1.12, 31.36], [-5.11, 2.0, 43.67], [-6.76, 1.08, 41.17], [-5.1, 0.14, 39.95], [-5.1, 2.02, 38.67], [-6.76, 1.09, 36.2], [-5.1, 2.03, 33.7], [-5.12, 0.11, 32.49], [-6.79, 1.08, 31.18]], "largest_force_eV_per_A": 0.059}, "notes_on_the_results": {"warnings": ["BiTaO₄'s bare levels, and so the dipole, are those of its partly filled plane, and may be far from a real surface's. So may the line-up, where the crystals hardly bond.", "The joined cell has rearranged, moving an atom of O in BiTaO₄ by 3.1 Å, and another search could end elsewhere.", "The crystals have begun to react or mix, and the values include that. These atoms have lost at least half of their shortest bonds to their own crystal, and are bonded to the other: 2 O of BiTaO₄ (from Ta to Zr) and 1 Bi of BiTaO₄ (from O to Zr)."]}, "run_times": ["structure search with the learned potential PET-MAD and D3 (144 atoms): 345 s on 16 vCPUs (Intel Xeon).", "r²SCAN+rVV10 potentials and edges of a bulk crystal in our DFT code (24 atoms): 6 s on 16 vCPUs (AMD EPYC).", "HSE06 band edges of a bulk crystal in our DFT code (24 atoms): 16 s on 60 vCPUs (AMD EPYC).", "r²SCAN+rVV10 relaxation of a slab in our DFT code, 3 runs (48 to 144 atoms): 37 to 441 s each on 16 vCPUs (AMD EPYC, Intel Xeon).", "r²SCAN+rVV10 single point of a slab in our DFT code (144 atoms): 216 s on 60 vCPUs (AMD EPYC).", "r²SCAN+rVV10 single point of a slab in our DFT code, 2 runs (48 to 96 atoms): 35 to 152 s each on 16 vCPUs (Intel Xeon)."]}